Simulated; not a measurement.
{"property": "nucleation of a metal on a surface: a small cluster, flat against heaped", "metal": "Sn", "atoms": 4, "substrate": "monolayer 1T-PtSe₂", "series": ["Sn clusters on monolayer 1T-PtSe₂, by the number of atoms", "Clusters of 4 atoms on monolayer 1T-PtSe₂, by the metal", "Clusters of 4 Sn atoms, by the substrate"], "slab": "It's one free-standing layer. Its cell has 48 atoms.", "method": "Plane-wave PAW DFT, with a dipole correction, a 2×2 k-mesh and 0.03 eV of Gaussian smearing, from which the energies are extrapolated to none. r²SCAN+rVV10 (cutoff 570 eV) chose the structures. PBEsol (420 eV) and rev-vdW-DF2 (420 eV) relaxed those again wherever they give a value, with no wider search. Each of these has its own lattice constant. HSE06+D3(BJ) (420 eV) gives single points on r²SCAN+rVV10's structures. In the DFT code each final energy had a search for lower electronic states with collinear spins, which doesn't try every magnetic order. There is no spin–orbit, zero-point or thermal term, and no vibrations were calculated. The free atom is in each method's lowest state, which needn't be the real atom's.", "search": "The learned potentials PET-MAD-S v1.6.0 and PET-OMat-S v1.0.0 (with D3) and a third one relaxed 450 random, grown and altered starts, and any that split or came within 4.3 Å of its periodic image was dropped. r²SCAN+rVV10 at 450 eV on a 1×1 k-mesh shifted off Γ began to relax 18 of their low structures, and went on with 8, of which 4 had the full settings. A potential also chose some of the relaxations' steps, but every structure here ends on DFT's own forces (at most 0.06 eV/Å, or 0.08 in the other relaxed methods).", "definitions": "A cluster is heaped if an atom sits on top of others, or stands over 1.2 Å above one and clearly further from the slab, so an upright one counts. Any other is called flat, and can be tilted, puckered or even three-dimensional. Either may be a saddle. One under which a bond of the slab has parted counts apart, as reacted. Reactions, alloying and defects weren't searched for. But for their difference, the energies are of the lower of flat and heaped, and a positive binding is a gain.", "known_errors": "This method missed our own marks against measurements. In r²SCAN+rVV10, dimers' binding on metals had a median error of 47% (0.09 eV; always guessing the measured median gives 34%), too strong in 6 of 14, with the right sign in 10 of 11 changes over 0.1 eV. Lone atoms' binding, nearly all on metals, had a median error of 26% (0.53 eV; always guessing the measured median gives 15%), too strong in 21 of 26, with the right sign in 48 of 62 changes over 0.1 eV. Whether the flat cluster of six is the lower gave the observed wetting in 50 of 59 pairs, and wrongly said 'wets' in 9 and 'does not wet' in 0, while guessing that metals alone are wetted gets 50. No nitride, silica or passivated face was among these. A search of twice the effort from another seed, on 25 random pairs of this sort, ended over 0.1 eV lower for 8 of 129 structures and as much higher for 1 (by at most 1.2 eV, or 11% of that one's binding against free atoms). It found 6 forms that the first hadn't, and missed 3. With a denser mesh (and a metal one layer thicker) or a wider sheet, the binding per atom of 12 clusters of four against free atoms moved by at most 0.09 eV (2%). Heaped less flat moved by at most 0.11 eV (10% of its mean size), but for one case whose new search missed the lowest heap, by 2.0 eV.", "doubts": ["Some of these results are doubtful; see the notes after them."], "energies_eV": {"heaped less flat, for the whole cluster (positive if flat is lower)": {"r²SCAN+rVV10": 0.42, "PBEsol": 0.16, "rev-vdW-DF2": 0.26, "HSE06+D3(BJ)": 0.59}, "binding per atom, against lone adatoms": {"r²SCAN+rVV10": 1.0, "PBEsol": 0.85, "rev-vdW-DF2": 0.82, "HSE06+D3(BJ)": 1.09}, "binding of the last atom, against a lone adatom": {"r²SCAN+rVV10": 1.39, "PBEsol": 1.34, "rev-vdW-DF2": 1.25}, "binding per atom, against free atoms": {"r²SCAN+rVV10": 2.63, "PBEsol": 2.83, "rev-vdW-DF2": 2.65, "HSE06+D3(BJ)": 2.76}, "binding against two clusters, of 2 and 2 atoms": {"r²SCAN+rVV10": 1.87, "PBEsol": 1.84, "rev-vdW-DF2": 1.64, "HSE06+D3(BJ)": 1.88}}, "agreement_on_the_sign": {"heaped less flat, for the whole cluster (positive if flat is lower)": "all 4 methods agree", "binding per atom, against lone adatoms": "all 4 methods agree"}, "structures_in_r²SCAN+rVV10": {"surface_cell_ang": [[14.74, 0.0], [7.37, 12.76]], "flat": {"shape": "planar", "raised_atoms": 0, "distances_between_neighbours_ang": [2.9, 2.9, 2.96, 2.96, 3.12], "each_atom's_nearest_in_the_slab_ang": ["Se 2.82", "Se 3.29", "Se 2.79", "Se 2.80"], "heights_over_the_clean_slab's_highest_atom_but_H_ang": [2.73, 2.61, 2.59, 2.59], "largest_move_of_a_slab_atom_but_H_ang": 0.08, "bader_charge_e": 0.76, "atoms'_Hirshfeld_moments_muB": [0.0, 0.3, 0.0, 0.0], "moment_of_the_cell_muB": 1.0, "work_function_eV": 4.24, "binding_within_the_cluster_lifted_off_and_frozen_eV": 8.96, "binding_of_that_frozen_cluster_to_the_slab_eV": 1.56, "distance_to_its_periodic_image_ang": 9.8, "atoms_from_its_middle_ang": ["Sn 1.37 0.79 0.10", "Sn -1.33 -0.77 -0.02", "Sn -1.26 2.13 -0.04", "Sn 1.22 -2.16 -0.04"], "nearest_slab_atoms_ang": ["Se -1.67 1.19 -2.64", "Se 0.20 -2.04 -2.64", "Se 1.97 1.14 -2.63"]}, "heaped": {"shape": "three-dimensional", "raised_atoms": 1, "distances_between_neighbours_ang": [2.87, 2.88, 2.88, 3.29, 3.32, 3.32], "each_atom's_nearest_in_the_slab_ang": ["Se 4.80", "Se 2.97, Se 2.97, Se 3.32", "Se 2.97, Se 2.97, Se 3.32", "Se 2.97, Se 2.97, Se 3.28"], "heights_over_the_clean_slab's_highest_atom_but_H_ang": [4.42, 2.28, 2.28, 2.26], "largest_move_of_a_slab_atom_but_H_ang": 0.12, "bader_charge_e": 1.0, "atoms'_Hirshfeld_moments_muB": [0.0, -0.1, -0.1, -0.1], "moment_of_the_cell_muB": -1.5, "work_function_eV": 4.26, "binding_within_the_cluster_lifted_off_and_frozen_eV": 7.85, "binding_of_that_frozen_cluster_to_the_slab_eV": 2.25, "distance_to_its_periodic_image_ang": 11.4, "atoms_from_its_middle_ang": ["Sn -0.03 -0.02 1.61", "Sn 1.67 -0.94 -0.53", "Sn 0.02 1.91 -0.53", "Sn -1.66 -0.96 -0.55"], "nearest_slab_atoms_ang": ["Se 0.02 -2.09 -2.72", "Se -1.80 1.07 -2.72", "Se 1.84 1.07 -2.72", "Se -3.71 -2.14 -2.82", "Se 3.75 -2.14 -2.81", "Se 0.02 4.32 -2.81"]}}, "states_in_HSE06+D3(BJ)": {"flat": {"moment_of_the_cell_muB": 1.0, "work_function_eV": 4.09}, "heaped": {"moment_of_the_cell_muB": -1.5, "work_function_eV": 4.21}, "clean slab": {"band_edges_from_the_vacuum_on_a_3x3_mesh_through_Gamma_eV": [-6.08, -4.12]}, "D3's_part_of_heaped_less_flat_which_can_jump_with_coordination_eV": 0.2}, "lone_adatom": {"binding_against_the_free_atom_eV": {"r²SCAN+rVV10": 1.63, "PBEsol": 1.98, "rev-vdW-DF2": 1.84, "HSE06+D3(BJ)": 1.67}, "in_r²SCAN+rVV10": {"each_atom's_nearest_in_the_slab_ang": ["Se 2.68, Se 2.69, Pt 3.07, Se 3.07"], "heights_over_the_clean_slab's_highest_atom_but_H_ang": [1.83], "largest_move_of_a_slab_atom_but_H_ang": 0.14, "bader_charge_e": 0.72, "atoms'_Hirshfeld_moments_muB": [0.0], "moment_of_the_cell_muB": 0.0, "highest_filled_and_lowest_empty_level_on_the_mesh_from_the_vacuum_eV": [-4.39, -4.31]}}, "free_atom's_unpaired_electrons": {"r²SCAN+rVV10": 2.0, "PBEsol": 2.0, "rev-vdW-DF2": 2.0, "HSE06+D3(BJ)": 2.0}, "clean_slab_in_r²SCAN+rVV10": {"band_edges_from_the_vacuum_on_a_3x3_mesh_through_Gamma_eV": [-5.95, -4.36]}, "other_runs": "Those of the lone adatom, the clean slab and the other references are in this pair's record of two atoms, and each smaller cluster's in its own.", "notes_on_the_results": {"doubts": ["The program questioned the state or energy of the flat cluster in HSE06+D3(BJ) (excitonic_instability), the heaped cluster in r²SCAN+rVV10 (unconfirmed_state), the heaped cluster in HSE06+D3(BJ) (excitonic_instability, unconfirmed_state), the free atom in PBEsol (fractionally_occupied_shell) and the free atom in rev-vdW-DF2 (fractionally_occupied_shell)."]}, "run_times": ["relaxations with a learned potential, and not DFT, 5 runs (52 atoms): 1 to 13 s each on one shared H100.", "search for a cluster's structures on the learned potential PET-MAD-S v1.6.0 (52 atoms): 134 s on 8 vCPUs (Intel Xeon).", "search for a cluster's structures on the learned potential PET-OMat-S v1.0.0 (52 atoms): 135 s on 8 vCPUs (Intel Xeon).", "r²SCAN+rVV10 points of a first look at a cluster, in the DFT code, 8 runs (52 atoms): 11 to 15 s each on one H100.", "r²SCAN+rVV10 points of a first look at a cluster (first steps chosen on PET-OMat-S v1.0.0, corrected to them), in the DFT code, 7 runs (52 atoms): 16 to 28 s each on one H100.", "r²SCAN+rVV10 points of a first look at a cluster (first steps chosen on PET-MAD-S v1.6.0, corrected to them), in the DFT code, 3 runs (52 atoms): 19 to 20 s each on one H100.", "r²SCAN+rVV10 points that relax a cluster, in the DFT code, 5 runs (52 atoms): 11 to 47 s each on one H100.", "r²SCAN+rVV10 points that relax a cluster (first steps chosen on PET-MAD-S v1.6.0, corrected to them), in the DFT code, 2 runs (52 atoms): 18 to 20 s each on one H100.", "r²SCAN+rVV10 points that relax a cluster (first steps chosen on PET-OMat-S v1.0.0, corrected to them), in the DFT code (52 atoms): 14 s on one H100.", "r²SCAN+rVV10 points that relax a cluster, with the search for lower states, in the DFT code, 4 runs (52 atoms): 80 to 113 s each on one H100.", "PBEsol points that relax a cluster, with the search for lower states, in the DFT code, 2 runs (52 atoms): 21 to 23 s each on one H100.", "rev-vdW-DF2 points that relax a cluster, with the search for lower states, in the DFT code, 2 runs (52 atoms): 23 to 24 s each on one H100.", "HSE06+D3(BJ) single point of a cluster on its slab, with the search for lower states, in the DFT code, 2 runs (52 atoms): 46 to 136 s each on one H100.", "r²SCAN+rVV10 single points of a cluster lifted off its slab, with the search for lower states, in the DFT code, 2 runs (4 atoms): 10 to 15 s each on one H100."]}